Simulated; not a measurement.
{"formula": "Ag3AsSe4", "space_group": "I-42m", "property": "band gap", "method": {"name": "HSE06, without phonons or spin–orbit coupling, but for the values that name the coupling", "program": "dft", "known_error": "In our tests on 80 compounds of Cu or Ag, HSE06 missed the measured gap by 0.35 eV on average, and was usually too narrow."}, "notes": ["The change that spin–orbit coupling makes to the gap is from HSE06 made self-consistent with it.", "The remaining notes are on the crystal's structure and ground state.", "r²SCAN+rVV10 puts Cu's and Ag's filled d levels too high, so such a compound's gap is typically 0.6 to 1.1 eV too narrow, and can close."], "structure": {"cell": {"a": 5.97, "c": 11.514}, "sites": [["Ag", "2a", 0, 0, 0], ["Ag", "4d", 0, 0.5, 0.25], ["As", "2b", 0, 0, 0.5], ["Se", "8i", 0.2288, 0.2288, 0.3814]], "relaxed_in": "r²SCAN+rVV10", "starting_structure": "a guess, made by putting other elements into another crystal's structure, and relaxing or resizing it with learned potentials"}, "values": {"band_gap_eV": 0.62, "gap_type": "direct", "valence_top_at": "Γ", "conduction_bottom_at": "Γ", "least_direct_gap_eV": 0.62, "band_gap_with_spin_orbit_eV": 0.53, "least_direct_gap_with_spin_orbit_eV": 0.53}, "ground_state": {"method": "r²SCAN+rVV10", "program": "dft", "energy_above_hull_meV_per_atom": 58, "band_gap_eV": 0.0, "magnetic_order": "none"}, "notes_on_the_results": {"notes": ["The structure was relaxed as a metal's, since r²SCAN+rVV10 leaves it no gap.", "The remaining notes are on the crystal's structure and ground state.", "Another structure of this formula, one built by analogy with a form of Ag₃PSe₄, in space group Pmn2_1, lies 19 meV per atom below the crystal."]}, "run_times": {"this_property": ["HSE06 single point with band energies, 2 runs (8 atoms, 75 k-points, bands at 3 k-points): 36 to 72 s each on 16 vCPUs.", "HSE06 single point (8 atoms, 75 k-points): 24 s on 16 vCPUs (AMD EPYC).", "r²SCAN+SOC single point with band energies (8 atoms, 147 k-points, with a search for the band edges): 92 s on 16 vCPUs (AMD EPYC).", "HSE06+SOC single point (8 atoms, 75 k-points): 5.7 min on 16 vCPUs (AMD EPYC).", "HSE06+SOC single point with band energies (8 atoms, 75 k-points, bands at 3 k-points): 2.2 min on 32 vCPUs (AMD EPYC).", "r²SCAN single point, 2 runs (8 atoms): 10 s (75 k-points) and 39 s (432 k-points) on 4 vCPUs.", "r²SCAN single point with band energies, 2 runs (8 atoms, 245 k-points): 24 s (bands at 3 k-points) and 53 s (bands at 105 k-points) on 4 vCPUs (Intel Xeon).", "r²SCAN single point with band energies (8 atoms, 245 k-points, bands at 336 k-points): 21 s on 16 vCPUs (AMD EPYC).", "Together these used 3.9 vCPU-hours."]}}